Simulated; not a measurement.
{"property": "energy of slip along a plane", "host": "InAs", "host_structure": "wurtzite", "slip": "slip by 1/3[-1 2 -1 0] on (1 0 -1 0), between its closer planes", "series": ["The slip by 1/3[-1 2 -1 0] on (1 0 -1 0), between its closer planes in wurtzite crystals", "Slip in wurtzite InAs"], "definition": "It's the generalised stacking-fault energy: the excess over the perfect crystal, for each unit of area, as the crystal above a plane slips on that below. Its highest value is the unstable fault energy, and isn't a dislocation's Peierls barrier. On the straight path the atoms and the cell relax only along the normal. Its second half mirrors its first. On the free path they also relax sideways, at right angles to the vector. No atom relaxes along the vector, and the plane keeps its smallest cell, so a lower route may exist. Where the plane has unlike gaps between its layers of atoms, the curve is for one of them, which the structure shows.", "method": "r²SCAN, with plane waves and PAW, in a leaning periodic cell of 24 atoms with no vacuum, and one slip plane in its 22 Å. The learned potential PET-MAD mapped 165 shifts, up to 1.5 Å to either side of the straight path. Its lowest route gave the free path's starts. The plane waves faded out smoothly about a cutoff of 390 eV, with Gaussian smearing of 0.05 eV, and energies are taken to zero width. It was relaxed on 6×4×1 k-points, and its energy is on 11×7×1 (generalised). The DFT code's search for lower electronic states ran on each final structure, and included magnetic ones. HSE06, PBEsol and LDA repeated the highest points as single points on r²SCAN's structures, at 300, 300 and 300 eV. The structures were scaled by 0.996 for PBEsol and 0.986 for LDA, which brings the pure host to that functional's own volume. HSE06 took the coarser mesh, and its energies add r²SCAN's change from that to the finer one. There is no spin–orbit coupling, and no vibration or temperature. Neighbours are listed out to 3.22 Å, or to 1.22 times the nearest one's distance if that is more.", "known_errors": "The energy of slip hasn't been checked against measurements. Cells half as long again moved six curves' tops by 0.3% on average. A search on a wider grid, with about four times the points, found no lower unbroken path for any of 20 curves drawn at random.", "doubts": ["Some of these results are doubtful; see the notes after them."], "geometry_r2SCAN": {"vector_in_the_printed_cells_ang": [-4.311, 0.0, 0.0], "its_length_ang": 4.311, "gap_between_the_atomic_planes_ang": 1.244}, "straight_path": {"highest_energy_mJ_per_m2": {"r2SCAN": 1491, "HSE06": 1510, "PBEsol": 1468, "LDA": 1557}, "agreement": "The methods agree on the sign. They span 89, or 6% of their mean size.", "its_share_of_the_vector": 0.5, "steepest_slope_r2SCAN_GPa": 16.29, "curve_r2SCAN": {"share_of_the_vector": [0.062, 0.125, 0.188, 0.25, 0.312, 0.375, 0.438, 0.5], "energy_mJ_per_m2": [227, 653, 997, 1219, 1353, 1433, 1476, 1491], "restoring_stress_GPa": [14.6, 15.12, 10.36, 6.41, 3.75, 2.17, 1.0, 0.0], "expansion_along_the_normal_ang": [0.11, 0.33, 0.54, 0.7, 0.83, 0.91, 0.96, 0.97], "gap_on_the_mesh_eV": [0.96, 0.67, 0.46, 0.15, 0.0, 0.0, 0.0, 0.0], "shortest_distance_across_the_plane_ang": ["As–In 2.50", "In–As 2.46", "In–As 2.46", "In–As 2.47", "In–As 2.47", "As–In 2.48", "As–In 2.48", "As–In 2.48"]}, "at_the_highest_point_r2SCAN": {"on_the_coarser_mesh_mJ_per_m2": 1480, "nearest_inequivalent_atoms": [{"element": "In", "height_ang": -3.58, "neighbours_ang": "1 As at 2.579, 2 As at 2.645, 1 As at 2.653", "bader_charge_e": 0.88}, {"element": "As", "height_ang": -3.54, "neighbours_ang": "1 In at 2.598, 2 In at 2.647, 1 In at 2.653", "bader_charge_e": -0.83}, {"element": "As", "height_ang": -1.16, "neighbours_ang": "1 In at 2.478, 1 In at 2.579, 1 In at 2.653", "bader_charge_e": -0.83}, {"element": "In", "height_ang": -1.1, "neighbours_ang": "1 As at 2.478, 1 As at 2.598, 1 As at 2.653", "bader_charge_e": 0.77}, {"element": "In", "height_ang": 1.16, "neighbours_ang": "1 As at 2.478, 1 As at 2.598, 1 As at 2.653", "bader_charge_e": 0.77}, {"element": "As", "height_ang": 3.6, "neighbours_ang": "1 In at 2.598, 2 In at 2.647, 1 In at 2.653", "bader_charge_e": -0.83}], "cell_ang": [[4.311, 0.0, 0.0], [0.0, 7.085, 0.0], [-2.155, 0.0, 23.372]], "atoms_ang": ["In 0.000 3.533 0.614", "As 0.000 0.881 0.645", "In 0.000 7.075 3.135", "As 0.000 4.423 3.105", "In 2.155 3.533 4.351", "As 2.155 0.881 4.387", "In 2.155 7.075 6.869", "As 2.155 4.423 6.839", "In 0.000 3.533 8.088", "As 0.000 0.881 8.123", "In 0.000 7.075 10.563", "As 0.000 4.423 10.509", "In 0.000 3.533 12.821", "As 0.000 0.881 12.876", "In 0.000 7.075 15.296", "As 0.000 4.423 15.262", "In 2.155 3.533 16.515", "As 2.155 0.881 16.545", "In 2.155 7.075 19.034", "As 2.155 4.423 18.997", "In 0.000 3.533 20.250", "As 0.000 0.881 20.280", "In 0.000 7.075 22.770", "As 0.000 4.423 22.739"]}}, "free_path": {"highest_energy_mJ_per_m2": {"r2SCAN": 1367, "HSE06": 1374, "PBEsol": 1362, "LDA": 1451}, "agreement": "The methods agree on the sign. They span 89, or 6% of their mean size.", "its_share_of_the_vector": 0.5, "curve_r2SCAN": {"share_of_the_vector": [0.062, 0.125, 0.188, 0.25, 0.312, 0.375, 0.438, 0.5, 0.562, 0.625, 0.688, 0.75, 0.812, 0.875, 0.938], "energy_mJ_per_m2": [224, 632, 949, 1146, 1260, 1322, 1354, 1367, 1354, 1322, 1260, 1146, 949, 632, 224], "restoring_stress_GPa": [14.33, 14.18, 9.35, 5.52, 3.11, 1.62, 0.71, 0.0, -0.71, -1.62, -3.11, -5.52, -9.35, -14.18, -14.33], "expansion_along_the_normal_ang": [0.09, 0.28, 0.47, 0.62, 0.73, 0.8, 0.84, 0.86, 0.84, 0.8, 0.73, 0.62, 0.47, 0.28, 0.09], "move_to_the_side_ang": [0.0, 0.0, 0.0, 0.0, 0.0, 0.0, 0.0, 0.0, 0.0, 0.0, 0.0, 0.0, 0.0, 0.0, 0.0], "gap_on_the_mesh_eV": [0.97, 0.72, 0.56, 0.3, 0.06, 0.0, 0.0, 0.0, 0.0, 0.0, 0.06, 0.3, 0.56, 0.72, 0.97], "shortest_distance_across_the_plane_ang": ["As–In 2.50", "As–In 2.47", "In–As 2.48", "In–As 2.48", "As–In 2.49", "As–In 2.49", "As–In 2.49", "As–In 2.49", "As–In 2.49", "As–In 2.49", "As–In 2.49", "In–As 2.48", "In–As 2.48", "As–In 2.47", "As–In 2.50"]}, "at_the_highest_point_r2SCAN": {"on_the_coarser_mesh_mJ_per_m2": 1358, "nearest_inequivalent_atoms": [{"element": "In", "height_ang": -3.51, "neighbours_ang": "1 As at 2.582, 1 As at 2.632, 2 As at 2.646", "bader_charge_e": 0.88}, {"element": "As", "height_ang": -3.48, "neighbours_ang": "1 In at 2.607, 1 In at 2.632, 2 In at 2.659", "bader_charge_e": -0.84}, {"element": "As", "height_ang": -1.13, "neighbours_ang": "1 In at 2.485, 1 In at 2.492, 1 In at 2.582", "bader_charge_e": -0.83}, {"element": "In", "height_ang": -1.06, "neighbours_ang": "1 As at 2.485, 1 As at 2.492, 1 As at 2.607", "bader_charge_e": 0.77}, {"element": "As", "height_ang": 1.19, "neighbours_ang": "1 In at 2.484, 1 In at 2.492, 1 In at 2.582", "bader_charge_e": -0.83}, {"element": "As", "height_ang": 3.55, "neighbours_ang": "1 In at 2.607, 1 In at 2.632, 2 In at 2.659", "bader_charge_e": -0.84}], "cell_ang": [[4.311, 0.0, 0.0], [0.0, 7.085, 0.0], [-2.155, 0.0, 23.255]], "atoms_ang": ["In 0.000 3.525 0.666", "As 0.000 0.874 0.716", "In 0.000 7.067 3.208", "As 0.000 4.416 3.157", "In 2.155 3.535 4.404", "As 2.155 0.879 4.458", "In 2.155 7.047 6.941", "As 2.155 4.409 6.893", "In 0.000 3.533 8.154", "As 0.000 0.901 8.184", "In 0.000 7.010 10.601", "As 0.000 4.527 10.537", "In 0.000 3.468 12.792", "As 0.000 0.985 12.857", "In 0.000 7.075 15.239", "As 0.000 4.443 15.209", "In 2.155 3.504 16.453", "As 2.155 0.867 16.500", "In 2.155 7.077 18.989", "As 2.155 4.421 18.935", "In 0.000 3.524 20.185", "As 0.000 0.874 20.236", "In 0.000 7.068 22.727", "As 0.000 4.416 22.677"]}}, "perfect_crystal_r2SCAN": {"space_group": "P6_3mc (186)", "unstrained_cell_to_which_the_indices_refer": {"a_ang": 4.311, "b_ang": 4.311, "c_ang": 7.084, "alpha": 90.0, "beta": 90.0, "gamma": 120.0}, "bulk_modulus_at_fixed_shape_and_sites_GPa": 57, "unstrained_gap_eV": 0.14, "atoms": [{"element": "In", "neighbours_ang": "3 As at 2.643, 1 As at 2.652", "bader_charge_e": 0.86}, {"element": "As", "neighbours_ang": "3 In at 2.643, 1 In at 2.652", "bader_charge_e": -0.86}]}, "notes_on_the_results": {"doubts": ["In HSE06 the DFT code warned of gap_may_close. That is a numerical caution on a cell with little or no gap, and not a finding."]}, "run_times": ["r²SCAN relaxation of the perfect crystal, in the DFT code (4 atoms): 15 s on 8 vCPUs (AMD EPYC).", "a search of paths of slip on the learned potential PET-MAD (12 atoms): 36 s on 16 vCPUs (Intel Xeon).", "r²SCAN single points of the perfect crystal, in the DFT code (24 atoms): 32 s on 8 vCPUs (AMD EPYC).", "r²SCAN relaxations and single points along a slip, in the DFT code, 3 runs (24 atoms): 137 to 2,205 s each on 16 vCPUs (AMD EPYC 9755).", "HSE06 single points on r²SCAN's structures, in the DFT code (24 atoms): 766 s on 16 vCPUs (AMD EPYC 9755).", "PBEsol search for the perfect crystal's volume, in the DFT code (4 atoms): 21 s on 8 vCPUs (Intel Xeon).", "PBEsol single points on r²SCAN's structures, in the DFT code (24 atoms): 107 s on 16 vCPUs (Intel Xeon).", "LDA search for the perfect crystal's volume, in the DFT code (4 atoms): 19 s on 8 vCPUs (Intel Xeon).", "LDA single points on r²SCAN's structures, in the DFT code (24 atoms): 280 s on 16 vCPUs (Intel Xeon)."]}